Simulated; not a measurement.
{"formula": "CaPd2P", "space_group": "Pnma", "property": "orbital make-up of the electronic states", "method": {"name": "r²SCAN, with Löwdin's projections of the states", "program": "our DFT code", "known_error": "In our tests on 61 crystals, our DFT code and VASP agreed within 0.05 eV on a centre and 1 point on a share nine times in ten, but another choice of orbitals often changes a share by 10 to 60% of itself, and typically moves a centre by 0.1 eV, or by 0.3 for an early metal's d and 0.7 for a metal's p."}, "notes": ["Our DFT code projects the states on free atoms' orbitals, made orthogonal by Löwdin's method, and our own script averages over energy, so counts and shares are approximate.", "A shell's centre is the mean energy of the middle 80% of its filled states, over all its element's atoms, and its marks are the means around their 10% and 90% points. Its count includes its share of the bonds, so a formally empty shell has one too.", "Energies are from the Fermi level, and states are counted down to −12 eV, or −17 for P 3p. A shell may have gaps between its marks, so its centre is a mean and needn't be a level. Weight in a distant band can pull a mark far out, and the centre too.", "Densities of states are of both spins, and are converged to about 5%, except beside narrow peaks and in dips. Those at the Fermi level are averaged over about 0.1 eV, so beside a steep edge they take in its tail.", "The rest of the states lies in shells that aren't named, such as most elements' outer s, or in no orbital, as between the atoms. Most metals' empty p shells aren't projected on, so their neighbours' counts and shares take in part of that weight.", "The empty d shell of Ca is projected on for the shares, and not for the counts.", "The d shell of Ca is wide enough to take in part of the neighbours' states, so its weight at the Fermi level can be too high."], "values": {"filled_shells": {"Pd 4d": {"electrons_per_atom": 9.4, "centre_eV": -3.34, "lower_mark_eV": -5.3, "upper_mark_eV": -1.8}, "P 3p": {"electrons_per_atom": 4.0, "centre_eV": -4.17, "lower_mark_eV": -6.3, "upper_mark_eV": -0.8}}, "states_at_the_fermi_level_per_eV_per_atom": 0.39, "mean_states_per_eV_per_atom_in_ranges_from_the_fermi_level": {"−1.5 to 0 eV": 0.41, "−0.3 to 0 eV": 0.35, "0 to 0.3 eV": 0.41, "0 to 1.5 eV": 0.28}, "shares_at_the_fermi_level_percent": {"Pd 4d": 39, "P 3p": 34, "Ca 3d": 13, "the rest": 15}, "states_at_the_fermi_level_per_eV_per_atom_of_its_element": {"Ca 3d": 0.19, "Pd 4d": 0.3, "P 3p": 0.52}}, "structure": {"cell": {"a": 7.381, "b": 6.888, "c": 5.435}, "sites": [["Ca", "4c", 0.0221, 0.25, 0.1264], ["Pd", "8d", 0.1716, 0.0502, 0.5953], ["P", "4c", 0.3675, 0.25, 0.8657]], "relaxed_in": "r²SCAN", "starting_structure": "a guess, made by putting other elements into a known structure and scaling its cell"}, "ground_state": {"method": "r²SCAN", "program": "our DFT code", "energy_above_hull_meV_per_atom": 35, "magnetic_order": "none"}, "notes_on_the_results": {"notes": ["Within 1.5 eV of the Fermi level the density of states, per eV and atom and averaged over about 0.1 eV, is highest (0.55) at −1.40 eV. Within 1.5 eV of the Fermi level it is lowest (0.16) at +0.85 eV."]}, "run_times": {"this_property": ["Our DFT code, r²SCAN single point with density of states, 2 runs (16 atoms, 175 k-points, 1,080-point k-mesh for the density of states): 35 to 87 s each on 16 vCPUs.", "Of these, the runs added for the analysis of the shells (methods run: r²SCAN) used 9.3 vCPU-minutes.", "Of these, the runs added for the analysis of the Fermi level (methods run: r²SCAN) used 23 vCPU-minutes.", "A calculation may also rest on runs that weren't added for it."]}}